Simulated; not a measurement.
{"formula": "MoAt3", "space_group": "P6_3/mcm", "property": "magnetic ground state among collinear orders", "method": {"name": "r²SCAN+rVV10", "program": "dft", "known_error": "On insulators without a U in our tests, it told rightly whether a magnet has a net moment or is an antiferromagnet in 124 of 135, missed measured ordered moments by 0.4 μB on average, and gave an order to 9 of 22 that really have none."}, "notes": ["The moments are spins alone, and a site's is that within a sphere whose radius is about 0.4 of its atom's shortest bond.", "The values with spin–orbit coupling rest on a further run, with no atom moved and the spins started along c. All the others leave it out.", "Nearly all the compounds of At from which the hull is built are copies of like elements' compounds, so a missing competing phase is likelier than usual.", "Spin–orbit coupling, left out unless a result names it, is strong in At. In our r²SCAN tests it raised four astatides' formation energies by 0.2 eV per At atom, lowered KAtF₄'s by as much, and narrowed the astatides' gaps by up to 0.9 eV.", "Without a U, the gap in r²SCAN+rVV10 of a compound with moments on an open d shell can be several times too narrow.", "With spin–orbit coupling a gap in r²SCAN+rVV10 is usually too narrow, so it needn't be nearer the real one than the gap without."], "caution": "Some of these results are doubtful; see the notes after them.", "values": {"magnetic_order": "antiferromagnetic", "kind_of_order_is_decided_in_this_method": true, "net_moment_μB_per_formula_unit": 0.0, "site_moments_μB": {"Mo": [2.23, -2.23]}, "with_spin_orbit": {"sizes_of_spin_moments_μB": {"Mo": 2.21}}, "without_it_on_the_same_k_points": {"sizes_of_spin_moments_μB": {"Mo": 2.23}}, "list_of_orders": [{"order": "the ground state's order (spins opposed in all of the Mo–Mo pairs at 3.34 Å and 2/3 at 7.31 Å)", "energy_meV_per_magnetic_atom": -211}, {"order": "spins opposed in all of the Mo–Mo pairs at 3.34 Å and none at 7.31 Å", "energy_meV_per_magnetic_atom": -208}, {"order": "spins opposed in half of the Mo–Mo pairs at 3.34 Å and 2/3 at 7.31 Å", "energy_meV_per_magnetic_atom": -111}, {"order": "spins opposed in half of the Mo–Mo pairs at 3.34 Å and none at 7.31 Å", "energy_meV_per_magnetic_atom": -110}, {"order": "parallel spins", "energy_meV_per_magnetic_atom": 0}]}, "structure": {"cell": {"a": 7.31, "c": 6.687}, "sites": [["Mo", "2b", 0, 0, 0], ["At", "6g", 0.3229, 0, 0.25]], "relaxed_in": "r²SCAN+rVV10", "starting_structure": "a guess, made by putting other elements into another crystal's structure, with its cell estimated from like compounds, by learned potentials and a fit to DFT's volumes"}, "ground_state": {"method": "r²SCAN+rVV10", "program": "dft", "energy_above_hull_meV_per_atom": 33}, "notes_on_the_results": {"notes": ["By their coarse meshes of k-points, the list's energies can be several meV off.", "Spins are opposed in all of the Mo–Mo pairs at 3.34 Å. The spins form alternating (102) layers, 3.0 Å apart.", "This is the lowest state found from 15 collinear starts. The list's distances and energies, per Mo, are from rougher runs with fewer k-points, on one structure close to the final one. With the two compared states relaxed and with the full k-points, this state lies 187 meV per Mo below parallel spins. The list leaves out further states, from −5.9 up. In the list, the state at 0 is a metal.", "The ground state's band edges weren't searched for again with spin–orbit coupling, so its gap with that may be too wide."]}}